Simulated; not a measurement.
{"series": "Adsorption of chlorinating gases on amorphous Al₂O₃ with 7.2 F per nm²", "what_changes": "the gas", "about": "These values are gathered from the members' own records, and the series may have further members that aren't given here. A pair of members is compared in the methods that have both. The methods disagree on it if two put it in opposite orders, each by more than any stated margin, and it's otherwise too close to tell if one is within that margin. Signs are counted likewise. A percentage is null where the mean size is within the margin. Agreement between methods doesn't show that they're right.", "quantities": [{"quantity": "adsorption energy, in eV", "methods_and_checks": ["Plane-wave PAW DFT, with one adsorbate in a periodic slab's cell. A learned potential proposed the poses, r²SCAN+rVV10 relaxed the best, and the other functionals took its lowest structure, which they relaxed again on metals and left as it was elsewhere, so another form may be lower in them. Each value is for the lowest structure found in which the adsorbate stays whole, counted from the clean slab and the free adsorbate, and is negative for binding. A member that reacted in every start, or in effect in its lowest structure, is missing. Reactions weren't searched for and no barrier was calculated, so a member with no remark on a lower product may be only metastable too. Members can also differ in their cell, as each one's coverage shows, and unlike surfaces in their slab's thickness and in how fully they're ended."], "members": [{"member": "HCl", "note": "0.9 per nm²; Cl bonded to the surface's Al at 2.48 Å, hydrogen-bonded, with 1 Al–F bond of the slab opened; counted from a metastable form of the clean slab; its class is unchecked against measurements", "r²SCAN+rVV10": -0.68, "rev-vdW-DF2": -0.62, "RPBE-D3": -0.59, "HSE06-D3": -0.66, "ωB97M-V": -0.59}, {"member": "Cl2", "note": "0.9 per nm²; Cl bonded to the surface's Al at 2.62 Å; counted from a metastable form of the clean slab; its class is unchecked against measurements", "r²SCAN+rVV10": -0.55, "rev-vdW-DF2": -0.45, "RPBE-D3": -0.36, "HSE06-D3": -0.52, "ωB97M-V": -0.51}, {"member": "BCl3", "note": "0.9 per nm²; B bonded to the surface's O at 1.41 Å, with 1 B–Cl bond much stretched, with 1 Al–O and 1 Al–F bonds of the slab opened; counted from a metastable form of the clean slab; the search also met a lower product of a reaction, at -2.09 eV in r²SCAN+rVV10; its class is unchecked against measurements; its own record has a doubt", "r²SCAN+rVV10": -1.53, "rev-vdW-DF2": -1.36, "RPBE-D3": -1.22, "HSE06-D3": -1.52, "ωB97M-V": -1.5}], "agreement": {"margin": 0.05, "all methods": {"on_each_member's_sign": {"agree": 3, "disagree": 0}, "on_each_pair's_order": {"agree": 3, "disagree": 0}}, "rev-vdW-DF2 against r²SCAN+rVV10": {"on_each_member's_sign": {"agree": 3, "disagree": 0}, "on_each_pair's_order": {"agree": 3, "disagree": 0}, "mean_difference": 0.11, "mean_absolute_difference_as_percent_of_the_mean_size": 12.0, "mean_absolute_difference_in_changes_between_members_as_percent_of_their_mean_size": 11.2}, "RPBE-D3 against r²SCAN+rVV10": {"on_each_member's_sign": {"agree": 3, "disagree": 0}, "on_each_pair's_order": {"agree": 3, "disagree": 0}, "mean_difference": 0.197, "mean_absolute_difference_as_percent_of_the_mean_size": 21.4, "mean_absolute_difference_in_changes_between_members_as_percent_of_their_mean_size": 22.4}, "HSE06-D3 against r²SCAN+rVV10": {"on_each_member's_sign": {"agree": 3, "disagree": 0}, "on_each_pair's_order": {"agree": 3, "disagree": 0}, "mean_difference": 0.02, "mean_absolute_difference_as_percent_of_the_mean_size": 2.2, "mean_absolute_difference_in_changes_between_members_as_percent_of_their_mean_size": 2.0}, "ωB97M-V against r²SCAN+rVV10": {"on_each_member's_sign": {"agree": 3, "disagree": 0}, "on_each_pair's_order": {"agree": 3, "disagree": 0}, "mean_difference": 0.0533, "mean_absolute_difference_as_percent_of_the_mean_size": 5.8, "mean_absolute_difference_in_changes_between_members_as_percent_of_their_mean_size": 6.1}}}]}